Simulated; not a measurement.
{"property": "cleavage with guests", "host": "Si", "host_structure": "diamond-cubic", "plane": "(1 1 1)", "guest": "N between sites", "coverage": "1.95 per nm², which is 1 in 4 of the plane's own cells", "series": ["The cleavage of diamond-cubic Si on (1 1 1), with guests between sites, 1 in 4 cells", "The cleavage of diamond-cubic Si on (1 1 1), with N between sites"], "definition": "The guests lie in an ordered sheet at the cut. The work of separation is the energy to part the crystal at a cut, per unit area, and so is the sum of the two new faces' energies. The rigid one moves the two sides apart with no atom relaxed, and the traction is its slope with the opening. The relaxed work's change for each guest is the guest's energy on the new face less that in the crystal, which is the segregation energy in Rice and Wang's theory of embrittlement. A negative one weakens the crystal. The number of guests is fixed, as in a fast fracture, and every cell is neutral. The relaxed work takes them from their lowest form in the crystal to their lowest on a face, and the rigid one parts the crystal as it has relaxed around them. The rigid values are those of one cut. The cut one layer further along, or one that leaves the guests on the other half, can be weaker. Other defects of the same atoms in the crystal, such as a guest on a host atom's site, with that atom pushed out, weren't searched, and may be lower. The z axis is the plane's normal, so a slab's upper face is (1 1 1).", "method": "r²SCAN in VASP 6.6.1 (a patched build), on 48 sites that are 18.8 Å thick, in a cell of 7.69 × 7.69 Å at 60°, with about 12.5 Å of vacuum once they're apart. The learned potential PET-MAD ranked the plane's cuts, of which r²SCAN's lowest was taken, and searched the clean faces for a reconstruction in this cell. It then relaxed the guest from a grid over the faces and from just under them, and from the crystal's empty spheres and bonds near the cut, in 275 relaxations. r²SCAN relaxed the lowest forms, and every value and structure here is DFT's. In the crystal the plane's lattice was held, and the cell's lean and height relaxed on the coarser mesh, so the traction at no opening isn't quite zero. The search held that lean, so it may have missed a lower form that needs a slide. Moments were tried with the guest in the crystal and on a face. Proposed forms in which a layer peels off, or a whole dense plane of a clean face slides onto other sites, were left out, since in a metastable crystal they begin another phase. The slab's middle, with 16 of its atoms, was held as in the crystal. The rest was relaxed on 9 k-points, and the energy is on 25 k-points, with Gaussian smearing of 0.1 eV and, where its faces differ, a dipole correction. A relaxation had that only if the slab has a gap and its two vacuum levels differ by over 1 eV. The closed cell has the same points in the plane, and its cut was opened by lengthening its third vector, with fewer points along that as it opens. All values are from plane waves to 600 eV and the PAW datasets Si and N_GW_new. Stresses were corrected for the basis's Pulay stress. Moments, parallel on each face, were tried on the atoms that lose bonds, in the rigid cut and in any low slab with a gap under 0.6 eV. A magnetic state is given if it's over 4 meV lower, so where moments are just setting in, a traction can be too high by a few per cent of the peak. PBEsol and r²SCAN+rVV10 repeated the key energies, and the traction at r²SCAN's peak, as single points on its structures, strained to their own lattices, but for r²SCAN+rVV10, which is on r²SCAN's. HSE06 repeated the relaxed work on the unstrained structures and 4 k-points, with r²SCAN's change to the finer mesh added. The other functionals had the starting moments of r²SCAN's magnetic states, and tried no others. Bader's charges are from critic2. Its grid moves them by up to 0.07 e among the perfect crystal's like atoms, whose mean is given. In Si's buckled faces they make the raised atoms positive, though those are usually held to take the electrons, so they aren't a measure of how the dangling bonds are filled. Neighbours are listed out to 2.87 Å, or to 1.22 times the nearest one's distance if that is more, and gaps are those on the k-mesh. There is no spin–orbit coupling, zero-point motion or temperature.", "known_errors": "Values of this sort haven't been checked against measurements. In a few tests, a finer k-mesh, a thicker slab or single points in a second code, our DFT code, moved a guest's change in the relaxed work by about 0.01 eV, or under 1% of its cell's work. A harder search of 9 random cases moved none by over 0.01 eV. Those forms are included, but a face, or a guest on a site, may have a lower one too. The changes in the rigid work and the traction depend far more on the guest's form, and on how it lies to the cut: with N in AlN, two equally low forms give the first as 0.0 and −1.0 eV. ", "doubts": ["Some of these results are doubtful; see the notes after them."], "change_in_the_relaxed_work_eV_per_guest": {"r2SCAN": -2.1, "PBEsol": -1.64, "r2SCAN+rVV10": -2.04, "HSE06": -2.19}, "agreement_on_that_change": "The methods agree on the sign. They span 0.55 eV, or 28% of their mean size.", "change_in_the_relaxed_work_percent": {"r2SCAN": -21.6, "PBEsol": -18.1, "r2SCAN+rVV10": -19.3, "HSE06": -22.3}, "relaxed_work_of_separation_J_per_m2": {"with_guests": {"r2SCAN": 2.37, "PBEsol": 2.32, "r2SCAN+rVV10": 2.66, "HSE06": 2.38}, "clean": {"r2SCAN": 3.03, "PBEsol": 2.84, "r2SCAN+rVV10": 3.3, "HSE06": 3.06}}, "peak_traction_GPa": {"clean": {"r2SCAN": 22.2, "PBEsol": 21.4, "r2SCAN+rVV10": 22.7}}, "cut": {"bonds_broken_in_the_cell": "4 Si–Si of 2.36 Å", "outermost_atoms": "4 Si on both faces", "gap_between_its_atomic_planes_ang": 2.36}, "perfect_crystal_r2SCAN": {"space_group": "Fd-3m (227)", "conventional_cell_to_which_the_indices_refer": {"a_ang": 5.44}, "gap_eV": 0.8, "atoms": [{"element": "Si", "neighbours_ang": "4 Si at 2.356", "bader_charge_e": 0.0}]}, "guest_in_the_crystal_r2SCAN": {"distance_from_the_cut's_middle_ang": 0.56, "neighbours_ang": "1 Si at 1.720, 1 Si at 1.744, 1 Si at 1.768", "bader_charge_e": -2.36, "moment_muB": 0.03, "expansion_along_the_normal_ang": 0.01, "slide_of_the_two_halves_past_each_other_ang": 0.48, "gap_eV": 0.0, "starts_on_the_coarser_mesh": [{"start": "one of the search's", "energy_eV": 0.06, "distance_from_the_cut's_middle_ang": 0.58, "neighbours_ang": "1 Si at 1.722, 1 Si at 1.746, 1 Si at 1.765"}, {"start": "one of the search's", "energy_eV": 0.42, "distance_from_the_cut's_middle_ang": 1.37, "neighbours_ang": "1 Si at 1.705, 1 Si at 1.755, 1 Si at 1.820"}, {"start": "one of the search's", "energy_eV": 0.68, "distance_from_the_cut's_middle_ang": 1.59, "neighbours_ang": "2 Si at 1.673, 2 Si at 2.684"}, {"start": "a trial of moments on every atom", "ended": "as the one given"}, {"start": "a trial of moments on every atom", "energy_eV": 0.37, "distance_from_the_cut's_middle_ang": 1.31, "neighbours_ang": "1 Si at 1.711, 1 Si at 1.756, 1 Si at 1.802", "moment_muB": 0.08}, {"start": "a shake of the best", "energy_eV": 0.0}], "structure": {"cell_ang": [[7.693, 0.0, 0.0], [3.847, 6.663, 0.0], [0.419, -0.242, 18.852]], "atoms_ang": ["Si 2.268 0.913 1.180", "Si 4.055 2.168 2.023", "Si 4.042 2.136 4.364", "Si 5.994 3.203 5.112", "Si 5.968 3.218 7.465", "Si 7.877 4.334 8.253", "Si 7.874 4.328 10.598", "Si 9.771 5.465 11.370", "Si 9.672 5.521 13.712", "Si 11.661 6.504 14.426", "Si 11.708 6.393 16.744", "Si 13.526 7.738 17.042", "Si 3.946 4.386 1.193", "Si 5.921 5.400 2.023", "Si 5.942 5.427 4.364", "Si 7.862 6.567 5.124", "Si 7.877 6.558 7.476", "Si 9.803 7.669 8.253", "Si 9.807 7.676 10.598", "Si 11.739 8.770 11.385", "Si 11.754 8.761 13.737", "Si 13.662 9.971 14.426", "Si 13.782 9.985 16.744", "Si 15.761 10.890 17.682", "Si 5.962 1.060 1.215", "Si 7.978 2.058 1.900", "Si 7.927 2.087 4.291", "Si 9.808 3.236 5.132", "Si 9.808 3.228 7.491", "Si 11.739 4.328 8.287", "Si 11.729 4.334 10.666", "Si 13.673 5.442 11.436", "Si 13.656 5.441 13.803", "Si 15.467 6.617 14.790", "Si 15.737 6.462 17.245", "Si 17.699 7.589 17.730", "Si 7.834 4.303 1.215", "Si 9.732 5.487 1.984", "Si 9.780 5.459 4.341", "Si 11.719 6.547 5.132", "Si 11.727 6.550 7.491", "Si 13.653 7.665 8.270", "Si 13.666 7.657 10.628", "Si 15.588 8.759 11.436", "Si 15.580 8.774 13.803", "Si 17.541 9.862 14.536", "Si 17.662 9.792 16.884", "Si 19.589 10.862 17.730", "N 2.981 0.501 18.321"]}}, "guest_on_a_face_r2SCAN": {"face": "upper", "height_over_the_host's_outermost_atom_ang": -1.99, "neighbours_ang": "1 Si at 1.713, 1 Si at 1.747, 1 Si at 1.767", "bader_charge_e": -2.32, "moment_muB": 0.06, "ionisation_energy_of_the_highest_filled_level_which_may_be_a_surface_state_eV": {"upper_face": 4.91, "lower_face": 5.01}, "moment_muB_per_cell": 1.0, "starts_on_the_coarser_mesh": [{"start": "one of the search's", "energy_eV": 0.85, "face": "upper", "height_over_the_host's_outermost_atom_ang": 0.47, "neighbours_ang": "1 Si at 1.633, 1 Si at 1.665"}, {"start": "one of the search's", "energy_eV": 0.97, "face": "upper", "height_over_the_host's_outermost_atom_ang": -0.03, "neighbours_ang": "1 Si at 1.626, 1 Si at 1.668"}, {"start": "one of the search's", "energy_eV": 0.97, "face": "upper", "height_over_the_host's_outermost_atom_ang": -1.9, "neighbours_ang": "1 Si at 1.796, 2 Si at 1.815"}, {"start": "one of the search's", "energy_eV": 1.1, "face": "upper", "height_over_the_host's_outermost_atom_ang": -1.81, "neighbours_ang": "1 Si at 1.792, 2 Si at 1.812"}, {"start": "one of the search's", "energy_eV": 0.06, "face": "upper", "height_over_the_host's_outermost_atom_ang": -2.02, "neighbours_ang": "1 Si at 1.713, 1 Si at 1.745, 1 Si at 1.770"}, {"start": "one of the search's", "energy_eV": 0.2, "face": "upper", "height_over_the_host's_outermost_atom_ang": -2.02, "neighbours_ang": "1 Si at 1.713, 1 Si at 1.745, 1 Si at 1.769"}, {"start": "a trial of moments", "energy_eV": 0.62, "face": "upper", "height_over_the_host's_outermost_atom_ang": 0.47, "neighbours_ang": "1 Si at 1.632, 1 Si at 1.668", "moment_muB": 0.01}, {"start": "a trial of moments", "ended": "as the one given"}, {"start": "a trial of moments on every atom", "energy_eV": 0.13, "face": "upper", "height_over_the_host's_outermost_atom_ang": -1.97, "neighbours_ang": "1 Si at 1.714, 1 Si at 1.746, 1 Si at 1.765", "moment_muB": 0.06}, {"start": "a trial of moments on the proposal", "energy_eV": 0.64, "face": "upper", "height_over_the_host's_outermost_atom_ang": 0.48, "neighbours_ang": "1 Si at 1.632, 1 Si at 1.668", "moment_muB": 0.01}, {"start": "a trial of moments on the proposal", "energy_eV": 0.97, "face": "upper", "height_over_the_host's_outermost_atom_ang": -0.02, "neighbours_ang": "1 Si at 1.627, 1 Si at 1.669"}, {"start": "a trial of moments on the proposal", "energy_eV": 0.98, "face": "upper", "height_over_the_host's_outermost_atom_ang": -1.89, "neighbours_ang": "1 Si at 1.796, 2 Si at 1.815"}, {"start": "a trial of moments on the proposal", "energy_eV": 1.1, "face": "upper", "height_over_the_host's_outermost_atom_ang": -1.81, "neighbours_ang": "1 Si at 1.791, 2 Si at 1.812"}, {"start": "a trial of moments on the proposal", "energy_eV": 0.0}, {"start": "a trial of moments on the proposal", "energy_eV": 0.35, "face": "upper", "height_over_the_host's_outermost_atom_ang": -1.74, "neighbours_ang": "1 Si at 1.720, 2 Si at 1.766", "moment_muB": 0.09}, {"start": "a shake of the best", "energy_eV": 0.0}], "structure": {"cell_ang": [[7.693, 0.0, 0.0], [3.847, 6.663, 0.0], [0.0, 0.0, 29.0]], "atoms_ang": ["Si 1.920 0.018 6.337", "Si 3.844 1.144 5.854", "Si 3.843 2.286 9.403", "Si 5.767 3.319 10.250", "Si 5.767 3.333 12.532", "Si 7.691 4.444 13.317", "Si 7.691 4.444 15.673", "Si 9.614 5.554 16.458", "Si 9.595 5.574 18.766", "Si 11.485 6.671 19.626", "Si 10.994 6.308 21.929", "Si 12.676 7.308 23.215", "Si 3.844 3.116 7.169", "Si 5.767 4.505 7.120", "Si 5.767 5.484 9.338", "Si 7.691 6.655 10.077", "Si 7.691 6.665 12.532", "Si 9.614 7.775 13.317", "Si 9.614 7.775 15.673", "Si 11.537 8.886 16.458", "Si 11.597 8.921 18.919", "Si 13.592 10.074 19.678", "Si 12.647 9.524 22.743", "Si 14.518 10.608 21.895", "Si 5.767 0.018 6.337", "Si 7.690 1.144 5.851", "Si 7.689 2.285 9.401", "Si 9.612 3.319 10.250", "Si 9.614 3.333 12.532", "Si 11.537 4.444 13.317", "Si 11.537 4.444 15.673", "Si 13.461 5.554 16.458", "Si 13.390 5.515 18.831", "Si 15.326 6.632 19.515", "Si 14.713 6.280 22.767", "Si 16.646 7.394 22.287", "Si 7.690 3.115 7.168", "Si 9.613 4.504 7.119", "Si 9.614 5.483 9.336", "Si 11.537 6.655 10.078", "Si 11.537 6.665 12.532", "Si 13.461 7.775 13.317", "Si 13.461 7.775 15.673", "Si 15.384 8.886 16.458", "Si 15.390 8.861 18.766", "Si 17.286 9.949 19.625", "Si 16.725 9.704 21.928", "Si 18.435 10.663 23.204", "N 15.421 6.690 21.224"]}}, "clean_slab_r2SCAN": {"ionisation_energy_of_the_highest_filled_level_which_may_be_a_surface_state_eV": 4.97, "largest_move_from_the_crystal's_sites_ang": 1.62, "gain_over_the_plane's_own_cell_by_reconstructing_J_per_m2": 0.12}, "rigid_opening_clean_r2SCAN": {"columns": ["opening_ang", "energy_J_per_m2", "traction_GPa", "gap_eV", "largest_moment_muB"], "rows": ["0 | 0.0 | 0.01 | 0.81 | –", "0.25 | 0.252 | 17.1 | 0.78 | –", "0.45 | 0.648 | 21.6 | 0.74 | –", "0.6 | 0.979 | 22.2 | 0.7 | –", "0.65 | 1.09 | 22.2 | 0.68 | –", "0.9 | 1.627 | 20.5 | 0.51 | –", "1.4 | 2.517 | 13.9 | 0.2 | 0.09", "2.2 | 3.052 | 2.63 | 0.53 | 0.24", "apart | 3.193 | – | 0.68 | 0.26"]}, "notes_on_the_results": {"doubts": ["From either of two starts, a single point for PBEsol's value kept under half the moments of the state that it repeats, so it may be another magnetic state's.", "The clean slab's relaxation reaches its held middle, whose bonds changed by up to 4.2% and whose forces reach 0.6 eV/Å. So a thicker slab may give a lower work."]}, "run_times": ["r²SCAN relaxation of the crystal, in VASP (2 atoms): 70 s on 16 vCPUs (AMD EPYC).", "a search of cuts and their faces on the learned potential PET-MAD (12 atoms): 92 s on 16 vCPUs (AMD EPYC).", "r²SCAN relaxation of a slab, in VASP, 2 runs (12 atoms): 86 to 318 s each on 16 vCPUs (AMD EPYC).", "r²SCAN relaxation of a slab, from a shake, in VASP (12 atoms): 446 s on 16 vCPUs (AMD EPYC).", "a search of faces in a wider cell on the learned potential PET-MAD (48 atoms): 636 s on 16 vCPUs (AMD EPYC).", "r²SCAN relaxation of a slab, in VASP, 17 runs (48 to 49 atoms): 457 to 6,722 s each on 32 vCPUs (AMD EPYC, Intel Xeon).", "r²SCAN trial of moments, in VASP, 8 runs (48 to 49 atoms): 751 to 2,510 s each on 32 vCPUs (AMD EPYC).", "r²SCAN relaxation of a slab, from a shake, in VASP, 2 runs (48 to 49 atoms): 755 to 1,773 s each on 32 vCPUs (AMD EPYC, Intel Xeon).", "a search of a guest's sites on the learned potential PET-MAD (48 atoms): 487 s on 16 vCPUs (AMD EPYC).", "r²SCAN single point of the closed cell, in VASP, 6 runs (48 to 49 atoms): 81 to 1,083 s each on 32 vCPUs (AMD EPYC).", "r²SCAN single point of a slab, in VASP, 7 runs (48 to 49 atoms): 183 to 3,678 s each on 32 vCPUs (AMD EPYC, Intel Xeon).", "r²SCAN single point of a partly opened cut, in VASP, 18 runs (48 to 49 atoms): 276 to 5,595 s each on 32 vCPUs (AMD EPYC, Intel Xeon).", "PBEsol relaxation of the crystal, in VASP (2 atoms): 32 s on 16 vCPUs (AMD EPYC).", "PBEsol single point of the closed cell, in VASP, 3 runs (48 to 49 atoms): 170 to 757 s each on 32 vCPUs (AMD EPYC, Intel Xeon).", "PBEsol single point of a slab, in VASP, 5 runs (48 to 49 atoms): 252 to 1,552 s each on 32 vCPUs (AMD EPYC).", "PBEsol single point of a partly opened cut, in VASP, 3 runs (48 to 49 atoms): 192 to 1,549 s each on 32 vCPUs (AMD EPYC, Intel Xeon).", "r²SCAN+rVV10 single point of the closed cell, in VASP, 2 runs (48 to 49 atoms): 170 to 860 s each on 32 vCPUs (AMD EPYC, Intel Xeon).", "r²SCAN+rVV10 single point of a slab, in VASP, 4 runs (48 to 49 atoms): 531 to 2,476 s each on 32 vCPUs (AMD EPYC, Intel Xeon).", "r²SCAN+rVV10 single point of a partly opened cut, in VASP, 2 runs (48 to 49 atoms): 390 to 1,330 s each on 32 vCPUs (AMD EPYC).", "HSE06 single point of the closed cell, in VASP, 3 runs (48 to 49 atoms): 252 to 1,674 s each on 32 vCPUs (AMD EPYC).", "HSE06 single point of a slab, in VASP, 2 runs (48 to 49 atoms): 743 to 2,614 s each on 32 vCPUs (AMD EPYC).", "a search of a guest's sites under the faces on the learned potential PET-MAD, 2 runs (48 atoms): 53 to 73 s each on 16 vCPUs (AMD EPYC, Intel Xeon).", "a search of a guest's sites in the crystal on the learned potential PET-MAD (48 atoms): 102 s on 16 vCPUs (Intel Xeon).", "r²SCAN relaxation of the crystal with its guest, in VASP, 5 runs (49 atoms): 468 to 1,339 s each on 32 vCPUs (AMD EPYC).", "r²SCAN relaxation of the crystal with its guest, from a shake, in VASP (49 atoms): 1,446 s on 32 vCPUs (AMD EPYC)."]}